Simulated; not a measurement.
{"title": "Ordered monolayers of R–COOH (R = 1H,1H,2H,2H-perfluorodecyl) on bare Al(111)", "method": "Plane-wave PAW DFT in VASP 6.6.1, at 0 K with no vibrations. rev-vdW-DF2 relaxed the structures, and r²SCAN+rVV10, optB88-vdW and BEEF-vdW are single points on those. The three vdW-DFs use VASP's recommended PAW datasets at 500 eV, and r²SCAN+rVV10 harder ones at 600 eV. The single points have real-space projectors, a dipole correction and on a metal a finer mesh of k-points than the relaxations. Smearing is Gaussian, of 0.15 eV on a metal and otherwise 0.03, and energies are extrapolated to none. At each density, rigid molecules with extended chains were packed from random starts, the learned potential PET-MAD-S with D3 relaxed and varied the best of those, and DFT relaxed the lowest few. The free molecule is the lowest of up to four conformers, with its chain extended.", "known_errors": "This kind of calculation missed our marks against measured monolayers, each of which was compared at its measured density, or else at the one with the lowest energy per molecule. For 33 layers the change of work function was off by 0.5 to 0.6 eV (69 to 87%, by the functional), mostly too negative, which is about as poor as guessing one value. Only 8 of those were measured from a clean face, and there rev-vdW-DF2 was off by 0.4 eV (56%). The tilts of 22 were off by 23° (109%), mostly too large. The thicknesses of 13 were off by 18%, and the densities of 18 by 19%, both mostly too small. The energies are unchecked. A second, harder search of 55 random layers found a packing over 0.1 eV lower for 3 of them, by up to 0.3 eV (16%). It moved their changes of work function, which depend strongly on the packing, by about 0.14 eV (12%) on average, and by up to 1.6 eV. Finer k-points moved 16 layers' energies by at most 0.02 eV (0.3% on average). The layer is a perfect crystal with at most three molecules in its cell, on a flat face. So small a cell can space the heads unevenly, which overstates a layer's crowding. A real layer has disordered chains, domains and pinholes, and may rebuild the face, as thiolates do on Cu, Ag and Au by binding adatoms. The search started from the stated form of the head, with acidic protons free to move, so another form may be lower. No barrier to forming the layer, or to its falling apart, was calculated. The energies leave out the entropy that a gas loses on binding, and any solvent, so they don't by themselves say which density forms. ", "face": {"name": "bare Al(111)", "made": "The slab was cut from the bulk crystal, with 4 atomic layers. The lowest 2 are held at the bulk's places. It keeps the lattice constants of r²SCAN+rVV10, and was relaxed again in each layer's own cell.", "known_error": "This slab is thin: in single points with six more planes, three layers bound 0.05 to 0.14 eV (3 to 4%) more weakly, and their changes of work function were up to 0.1 eV (8%) more negative."}, "molecule": {"formula": "C₁₁H₅F₁₇O₂", "smiles": "OC(=O)CCC(F)(F)C(F)(F)C(F)(F)C(F)(F)C(F)(F)C(F)(F)C(F)(F)C(F)(F)F", "R": "1H,1H,2H,2H-perfluorodecyl"}, "equation": "R–COOH → RCOO* + ½ H₂", "notation": "* marks what is on the face, and a negative energy is downhill from the clean face and the gas. A tilt is from the face's normal, and the thickness runs from the clean face's highest atom to each molecule's highest, both other than H, and is averaged over the cell's molecules. The change of work function is that of the vacuum level over the face, against that under the slab.", "layers": [{"molecules_per_nm²": 3.63, "area_per_molecule_Å²": 27.6, "molecules_in_the_cell": 1, "k_points": "7×8", "energy_of_the_equation_per_molecule_eV": {"rev-vdW-DF2": -2.4, "r²SCAN+rVV10": -2.66, "optB88-vdW": -3.06, "BEEF-vdW": -2.44}, "energy_per_area_in_rev-vdW-DF2_eV_per_nm²": -8.7, "change_of_work_function_eV": {"rev-vdW-DF2": 0.44, "r²SCAN+rVV10": 0.32, "optB88-vdW": 0.49, "BEEF-vdW": 0.55}, "work_function_of_the_clean_slab_eV": {"rev-vdW-DF2": 4.3, "r²SCAN+rVV10": 4.17, "optB88-vdW": 4.23, "BEEF-vdW": 4.29}, "tilt_of_each_tail_degrees": [33], "thickness_Å": 14.9, "gauche_bonds_within_the_cell's_tails": 0, "each_molecule's_bonds_to_the_face_Å": ["O–Al 1.93, O–Al 1.93"], "packings_relaxed_with_the_potential": 70, "DFT's_other_packings_above_it_eV_per_molecule": [0.01, 0.01]}, {"molecules_per_nm²": 2.9, "area_per_molecule_Å²": 34.4, "molecules_in_the_cell": 1, "k_points": "6×9", "energy_of_the_equation_per_molecule_eV": {"rev-vdW-DF2": -2.43, "r²SCAN+rVV10": -2.58, "optB88-vdW": -3.07, "BEEF-vdW": -2.48}, "energy_per_area_in_rev-vdW-DF2_eV_per_nm²": -7.1, "change_of_work_function_eV": {"rev-vdW-DF2": 0.3, "r²SCAN+rVV10": 0.2, "optB88-vdW": 0.34, "BEEF-vdW": 0.37}, "work_function_of_the_clean_slab_eV": {"rev-vdW-DF2": 4.24, "r²SCAN+rVV10": 4.13, "optB88-vdW": 4.2, "BEEF-vdW": 4.26}, "tilt_of_each_tail_degrees": [48], "thickness_Å": 12.9, "gauche_bonds_within_the_cell's_tails": 0, "each_molecule's_bonds_to_the_face_Å": ["O–Al 1.92, O–Al 1.93"], "packings_relaxed_with_the_potential": 80, "DFT's_other_packings_above_it_eV_per_molecule": [0.04, 0.09]}, {"molecules_per_nm²": 2.42, "area_per_molecule_Å²": 41.3, "molecules_in_the_cell": 1, "k_points": "6×8", "energy_of_the_equation_per_molecule_eV": {"rev-vdW-DF2": -2.37, "r²SCAN+rVV10": -2.51, "optB88-vdW": -2.9, "BEEF-vdW": -2.43}, "energy_per_area_in_rev-vdW-DF2_eV_per_nm²": -5.7, "change_of_work_function_eV": {"rev-vdW-DF2": -0.71, "r²SCAN+rVV10": -0.8, "optB88-vdW": -0.68, "BEEF-vdW": -0.62}, "work_function_of_the_clean_slab_eV": {"rev-vdW-DF2": 4.27, "r²SCAN+rVV10": 4.16, "optB88-vdW": 4.21, "BEEF-vdW": 4.27}, "tilt_of_each_tail_degrees": [54], "thickness_Å": 12.1, "gauche_bonds_within_the_cell's_tails": 0, "each_molecule's_bonds_to_the_face_Å": ["O–Al 1.91, O–Al 1.93"], "packings_relaxed_with_the_potential": 80, "DFT's_other_packings_above_it_eV_per_molecule": [0.03, 0.14]}], "between_the_densities": {"molecules_per_nm²_with_the_lowest_energy_per_molecule": {"rev-vdW-DF2": 2.9, "r²SCAN+rVV10": 3.63, "optB88-vdW": 2.9, "BEEF-vdW": 2.9}, "one_density_is_within_0.05_eV_of_the_lowest_in_every_method": true, "energy_of_each_added_molecule_eV": {"from 2.42 to 2.90 per nm²": {"rev-vdW-DF2": -2.7, "r²SCAN+rVV10": -2.9, "optB88-vdW": -3.9, "BEEF-vdW": -2.7}, "from 2.90 to 3.63 per nm²": {"rev-vdW-DF2": -2.3, "r²SCAN+rVV10": -3.0, "optB88-vdW": -3.0, "BEEF-vdW": -2.3}}, "note": "An added molecule's energy is a small difference between two layers, which magnifies their errors several times."}, "structure_of_one_layer": {"molecules_per_nm²": 3.63, "cell_Å": [[-5.641, 0.0, 0.0], [0.0, -4.885, 0.0], [0.0, 0.0, 42.0]], "atoms_Å": ["Al -2.82 -3.26 1.00 held", "Al -1.41 -4.07 3.30 held", "Al -0.00 -0.02 5.70", "Al -4.21 -0.75 8.21", "Al 0.00 -3.26 1.00 held", "Al -4.23 -4.07 3.30 held", "Al -2.82 -0.00 5.67", "Al -1.43 -0.75 8.19", "Al -1.41 -0.81 1.00 held", "Al 0.00 -1.63 3.30 held", "Al -4.23 -2.40 5.64", "Al -2.82 -3.19 7.93", "Al -4.23 -0.81 1.00 held", "Al -2.82 -1.63 3.30 held", "Al -1.42 -2.40 5.64", "Al -0.00 -3.20 7.85", "O -4.51 -0.80 10.11", "C -5.65 -0.90 10.69", "O -6.78 -0.80 10.09", "C -5.65 -1.16 12.17", "C -7.00 -1.63 12.71", "C -6.85 -2.03 14.16", "F -6.31 -0.99 14.88", "F -5.97 -3.10 14.26", "C -8.19 -2.46 14.84", "F -9.10 -1.46 14.64", "F -8.64 -3.59 14.19", "C -8.09 -2.75 16.38", "F -7.17 -3.74 16.57", "F -7.66 -1.61 16.99", "C -9.43 -3.19 17.08", "F -10.35 -2.20 16.92", "F -9.88 -4.33 16.47", "C -9.28 -3.47 18.62", "F -8.42 -4.52 18.79", "F -8.74 -2.36 19.20", "C -10.61 -3.81 19.37", "F -11.44 -2.73 19.32", "F -11.21 -4.86 18.73", "C -10.41 -4.22 20.88", "F -9.88 -5.47 20.92", "F -9.55 -3.35 21.49", "C -11.72 -4.25 21.72", "F -12.24 -3.01 21.88", "F -11.43 -4.75 22.95", "F -12.65 -5.05 21.14", "H -5.32 -0.24 12.68", "H -4.86 -1.91 12.37", "H -7.38 -2.50 12.13", "H -7.75 -0.83 12.63"]}, "run_times": ["rev-vdW-DF2 relaxation of a molecule in VASP, with the learned potential PET-MAD-S choosing the steps, 2 runs (35 atoms): 858 to 1,319 s each on 32 vCPUs (AMD EPYC).", "single points of a molecule in VASP, in rev-vdW-DF2, optB88-vdW, BEEF-vdW (35 atoms): 770 s on 32 vCPUs (Intel Xeon).", "single points of a molecule in VASP, in r²SCAN+rVV10 (35 atoms): 726 s on 32 vCPUs (AMD EPYC).", "rev-vdW-DF2 relaxation of a molecule in VASP, with the learned potential PET-MAD-S choosing the steps (2 atoms): 160 s on 8 vCPUs (AMD EPYC).", "single points of a molecule in VASP, in rev-vdW-DF2, optB88-vdW, BEEF-vdW (2 atoms): 206 s on 8 vCPUs (AMD EPYC).", "single points of a molecule in VASP, in r²SCAN+rVV10 (2 atoms): 183 s on 8 vCPUs (AMD EPYC).", "search over packings with the learned potential PET-MAD-S and D3, 3 runs (50 to 58 atoms): 303 to 393 s each on 16 vCPUs (AMD EPYC, Intel Xeon).", "rev-vdW-DF2 relaxation in VASP, with the learned potential PET-MAD-S choosing the steps, 11 runs (16 to 50 atoms): 443 to 3,153 s each on 16 vCPUs (AMD EPYC, Intel Xeon).", "single points in VASP, in rev-vdW-DF2, optB88-vdW, BEEF-vdW, 7 runs (16 to 50 atoms): 544 to 2,412 s each on 16 vCPUs (AMD EPYC).", "single points in VASP, in r²SCAN+rVV10, 6 runs (16 to 58 atoms): 419 to 2,481 s each on 32 vCPUs (AMD EPYC, Intel Xeon).", "single points in VASP, in rev-vdW-DF2, with spin (50 atoms): 409 s on 16 vCPUs (AMD EPYC).", "rev-vdW-DF2 relaxation in VASP, with the learned potential PET-MAD-S choosing the steps, 6 runs (54 to 58 atoms): 975 to 1,733 s each on 32 vCPUs (AMD EPYC, Intel Xeon).", "single points in VASP, in rev-vdW-DF2, optB88-vdW, BEEF-vdW, 3 runs (54 to 58 atoms): 1,329 to 1,934 s each on 32 vCPUs (AMD EPYC, Intel Xeon).", "single points in VASP, in rev-vdW-DF2, with spin, 2 runs (54 to 58 atoms): 449 to 479 s each on 32 vCPUs (AMD EPYC)."]}